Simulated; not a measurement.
{"property": "cleavage with guests", "host": "Ir", "host_structure": "fcc", "plane": "(1 1 1)", "guest": "Nb on Ir sites", "coverage": "3.91 per nm², which is 1 in 4 of the plane's own cells", "series": ["The cleavage of fcc Ir on (1 1 1), with guests on Ir sites, 1 in 4 cells", "The cleavage of fcc Ir on (1 1 1), with Nb on Ir sites"], "definition": "The guests lie in an ordered sheet at the cut. The work of separation is the energy to part the crystal at a cut, per unit area, and so is the sum of the two new faces' energies. The rigid one moves the two sides apart with no atom relaxed, and the traction is its slope with the opening. The relaxed work's change for each guest is the guest's energy on the new face less that in the crystal, which is the segregation energy in Rice and Wang's theory of embrittlement. A negative one weakens the crystal. The number of guests is fixed, as in a fast fracture, and every cell is neutral. The relaxed work takes them from their lowest form in the crystal to their lowest on a face, and the rigid one parts the crystal as it has relaxed around them. The rigid values are those of one cut. The cut one layer further along, or one that leaves the guests on the other half, can be weaker. Other defects of the same atoms in the crystal, such as an interstitial guest beside a vacancy, weren't searched, and may be lower. The z axis is the plane's normal, so a slab's upper face is (1 1 1).", "method": "r²SCAN in VASP 6.6.1 (a patched build), on 28 sites that are 15.5 Å thick, in a cell of 5.44 × 5.44 Å at 60°, with about 12.5 Å of vacuum once they're apart. The learned potential PET-MAD ranked the plane's cuts, of which r²SCAN's lowest was taken, and searched the clean faces for a reconstruction in this cell. It then relaxed the guest from the faces' outermost Ir sites, and from each sort of Ir site in the crystal, in 22 relaxations. r²SCAN relaxed the lowest forms, and every value and structure here is DFT's. In the crystal the plane's lattice and the cell's lean were held, and its height relaxed on the coarser mesh, so the traction at no opening isn't quite zero. Moments were tried with the guest in the crystal and on a face. In the guest's relaxations, the host's own atoms were given moments only on a face whose clean form has some. Proposed forms in which a layer peels off, or a whole dense plane of a clean face slides onto other sites, were left out, since in a metastable crystal they begin another phase. The slab's middle, with 4 of its atoms, was held as in the crystal. The rest was relaxed on 25 k-points, and the energy is on 75 k-points, with Methfessel–Paxton smearing of 0.16 eV and, where its faces differ, a dipole correction. A relaxation had that only if the slab has a gap and its two vacuum levels differ by over 1 eV. The closed cell has the same points in the plane, and its cut was opened by lengthening its third vector, with fewer points along that as it opens, which can move the curve's tail by up to 3% of the work. All values are from plane waves to 600 eV and the PAW datasets Ir_sv_GW and Nb_sv_GW. Stresses were corrected for the basis's Pulay stress. Moments, parallel on each face, were tried on any d elements among the atoms that lose bonds. A magnetic state is given if it's over 4 meV lower, so where moments are just setting in, a traction can be too high by a few per cent of the peak. PBEsol, RPBE and r²SCAN+rVV10 repeated the key energies, and the traction at r²SCAN's peak, as single points on its structures, strained to their own lattices, but for r²SCAN+rVV10, which is on r²SCAN's. The other functionals had the starting moments of r²SCAN's magnetic states, and tried no others. Bader's charges are from critic2. Neighbours are listed out to 3.32 Å, or to 1.22 times the nearest one's distance if that is more, and gaps are those on the k-mesh. There is no spin–orbit coupling, zero-point motion or temperature.", "known_errors": "On the cases calculated so far, the main method missed its check against published measurements, most of them taken from abstracts or at second hand: against solutes' measured enthalpies of segregation to elements' surfaces, the sign was right in 63 of 69. The size was off by 85% (0.33 eV) at the median of 30, and typically 1.7 times the measured one, and the order was right in 87% of the pairs whose measurements differ by over 30%. In a few tests, a finer k-mesh, a thicker slab or single points in a second code, our DFT code, moved a guest's change in the relaxed work by about 0.01 eV, or under 1% of its cell's work. A harder search of 9 random cases moved none by over 0.01 eV. Those forms are included, but a face, or a guest on a site, may have a lower one too. The changes in the rigid work and the traction depend far more on the guest's form, and on how it lies to the cut: with N in AlN, two equally low forms give the first as 0.0 and −1.0 eV. ", "change_in_the_relaxed_work_eV_per_guest": {"r2SCAN": 0.23, "PBEsol": 0.22, "RPBE": 0.3, "r2SCAN+rVV10": 0.18}, "agreement_on_that_change": "The methods agree on the sign. They span 0.12 eV, or 52% of their mean size.", "change_in_the_relaxed_work_percent": {"r2SCAN": 2.9, "PBEsol": 2.6, "RPBE": 4.5, "r2SCAN+rVV10": 1.9}, "change_in_the_rigid_work_eV_per_guest": {"r2SCAN": 0.38, "PBEsol": 0.37, "RPBE": 0.44, "r2SCAN+rVV10": 0.34}, "change_in_the_peak_traction_percent": {"r2SCAN": 0.7, "PBEsol": 0.2, "RPBE": 1.2, "r2SCAN+rVV10": 0.4}, "agreement_on_the_traction's_change": "Every method is within 1.5 percentage points of zero.", "relaxed_work_of_separation_J_per_m2": {"with_guests": {"r2SCAN": 5.18, "PBEsol": 5.47, "RPBE": 4.34, "r2SCAN+rVV10": 6.01}, "clean": {"r2SCAN": 5.04, "PBEsol": 5.33, "RPBE": 4.15, "r2SCAN+rVV10": 5.9}}, "peak_traction_GPa": {"with_guests": {"r2SCAN": 42.8, "PBEsol": 44.8, "RPBE": 37.8, "r2SCAN+rVV10": 45.3}, "clean": {"r2SCAN": 42.5, "PBEsol": 44.7, "RPBE": 37.3, "r2SCAN+rVV10": 45.1}}, "cut": {"bonds_broken_in_the_cell": "12 Ir–Ir of 2.72 Å", "outermost_atoms": "4 Ir on both faces", "gap_between_its_atomic_planes_ang": 2.22}, "perfect_crystal_r2SCAN": {"space_group": "Fm-3m (225)", "conventional_cell_to_which_the_indices_refer": {"a_ang": 3.843}, "atoms": [{"element": "Ir", "neighbours_ang": "12 Ir at 2.718", "bader_charge_e": 0.0}]}, "guest_in_the_crystal_r2SCAN": {"distance_from_the_cut's_middle_ang": 1.12, "neighbours_ang": "6 Ir at 2.718, 6 Ir at 2.732", "bader_charge_e": 1.62, "expansion_along_the_normal_on_the_coarser_mesh_ang": 0.08, "that_on_the_finer_mesh_estimated_from_its_remaining_stress_ang": 0.06, "starts_on_the_coarser_mesh": [{"start": "one of the search's", "ended": "as the one given"}], "structure": {"cell_ang": [[5.435, 0.0, 0.0], [2.718, 4.707, 0.0], [-2.718, -1.569, 15.618]], "atoms_ang": ["Ir 1.359 0.785 1.115", "Ir 2.717 1.569 3.346", "Ir 4.077 2.354 5.583", "Ir 5.434 3.137 7.806", "Ir 6.794 3.923 9.974", "Ir 8.150 4.705 12.269", "Ir 2.714 3.140 1.118", "Ir 4.077 3.924 3.346", "Ir 5.434 4.708 5.581", "Ir 6.794 5.494 7.806", "Ir 8.152 6.277 10.041", "Ir 9.512 7.065 12.269", "Ir 10.871 7.845 14.502", "Ir 4.077 0.780 1.118", "Ir 5.436 1.569 3.346", "Ir 6.794 2.352 5.581", "Ir 8.155 3.137 7.806", "Ir 9.512 3.922 10.041", "Ir 10.875 4.705 12.269", "Ir 12.230 5.492 14.502", "Ir 5.439 3.140 1.118", "Ir 6.794 3.923 3.413", "Ir 8.155 4.708 5.581", "Ir 9.512 5.492 7.804", "Ir 10.872 6.277 10.041", "Ir 12.230 7.061 12.272", "Ir 13.589 7.845 14.502", "Nb 9.512 5.492 14.502"]}}, "guest_on_a_face_r2SCAN": {"face": "upper", "height_over_the_host's_outermost_atom_ang": 0.09, "neighbours_ang": "6 Ir at 2.719, 3 Ir at 2.737", "bader_charge_e": 1.51, "work_function_eV": {"upper_face": 5.23, "lower_face": 5.53}, "starts_on_the_coarser_mesh": [{"start": "one of the search's", "ended": "as the one given"}], "structure": {"cell_ang": [[5.435, 0.0, 0.0], [2.718, 4.707, 0.0], [0.0, 0.0, 25.8]], "atoms_ang": ["Ir 1.360 0.784 6.299", "Ir 2.719 1.569 8.462", "Ir 4.077 2.353 10.683", "Ir 5.436 3.138 12.907", "Ir 6.795 3.922 15.077", "Ir 8.162 4.711 17.370", "Ir 2.720 3.137 6.304", "Ir 4.077 3.922 8.462", "Ir 5.437 4.706 10.674", "Ir 6.795 5.491 12.907", "Ir 8.153 6.277 15.146", "Ir 9.513 7.051 17.370", "Ir 10.891 7.834 19.528", "Ir 4.077 0.786 6.304", "Ir 5.436 1.569 8.462", "Ir 6.795 2.354 10.674", "Ir 8.154 3.138 12.907", "Ir 9.513 3.921 15.146", "Ir 10.864 4.711 17.370", "Ir 12.230 5.514 19.528", "Ir 5.435 3.137 6.304", "Ir 6.795 3.922 8.466", "Ir 8.153 4.706 10.674", "Ir 9.513 5.491 12.907", "Ir 10.873 6.277 15.146", "Ir 12.230 7.060 17.394", "Ir 13.570 7.834 19.528", "Nb 9.513 5.491 19.619"]}}, "clean_slab_r2SCAN": {"work_function_eV": 5.52, "largest_move_from_the_crystal's_sites_ang": 0.06}, "rigid_opening_with_guests_r2SCAN": {"columns": ["opening_ang", "energy_J_per_m2", "traction_GPa"], "rows": ["0 | 0.0 | 0.78", "0.25 | 0.557 | 36.7", "0.45 | 1.376 | 42.8", "0.65 | 2.212 | 39.8", "0.9 | 3.112 | 31.9", "1.4 | 4.301 | 16.5", "2.2 | 5.057 | 4.66", "apart | 5.357 | –"]}, "rigid_opening_clean_r2SCAN": {"columns": ["opening_ang", "energy_J_per_m2", "traction_GPa"], "rows": ["0 | 0.0 | 0.13", "0.25 | 0.559 | 36.9", "0.45 | 1.374 | 42.5", "0.65 | 2.193 | 38.8", "0.9 | 3.059 | 30.3", "1.4 | 4.162 | 15.0", "2.2 | 4.844 | 4.21", "apart | 5.117 | –"]}, "run_times": ["r²SCAN relaxation of the crystal, in VASP (1 atoms): 229 s on 16 vCPUs (AMD EPYC).", "a search of cuts and their faces on the learned potential PET-MAD (7 atoms): 72 s on 16 vCPUs (Intel Xeon).", "r²SCAN relaxation of a slab, in VASP (7 atoms): 129 s on 16 vCPUs (AMD EPYC).", "r²SCAN trial of moments, in VASP (7 atoms): 237 s on 16 vCPUs (Intel Xeon).", "r²SCAN relaxation of a slab, from a shake, in VASP (7 atoms): 463 s on 16 vCPUs (Intel Xeon).", "a search of faces in a wider cell on the learned potential PET-MAD (28 atoms): 228 s on 16 vCPUs (AMD EPYC).", "r²SCAN relaxation of a slab, in VASP, 2 runs (28 atoms): 318 to 1,309 s each on 32 vCPUs (AMD EPYC).", "r²SCAN trial of moments, in VASP, 3 runs (28 atoms): 602 to 914 s each on 32 vCPUs (AMD EPYC, Intel Xeon).", "r²SCAN relaxation of a slab, from a shake, in VASP (28 atoms): 2,228 s on 32 vCPUs (AMD EPYC).", "a search of a guest's sites on the learned potential PET-MAD (28 atoms): 77 s on 16 vCPUs (AMD EPYC).", "r²SCAN single point of the closed cell, in VASP, 3 runs (28 atoms): 291 to 1,016 s each on 32 vCPUs (AMD EPYC).", "r²SCAN single point of a slab, in VASP, 4 runs (28 atoms): 867 to 4,061 s each on 32 vCPUs (AMD EPYC, Intel Xeon).", "r²SCAN single point of a partly opened cut, in VASP, 12 runs (28 atoms): 610 to 1,535 s each on 32 vCPUs (AMD EPYC, Intel Xeon).", "PBEsol relaxation of the crystal, in VASP (1 atoms): 30 s on 16 vCPUs (AMD EPYC).", "PBEsol single point of the closed cell, in VASP, 2 runs (28 atoms): 295 to 371 s each on 32 vCPUs (AMD EPYC).", "PBEsol single point of a slab, in VASP, 4 runs (28 atoms): 320 to 809 s each on 32 vCPUs (AMD EPYC, Intel Xeon).", "PBEsol single point of a partly opened cut, in VASP, 2 runs (28 atoms): 283 to 418 s each on 32 vCPUs (AMD EPYC, Intel Xeon).", "RPBE relaxation of the crystal, in VASP (1 atoms): 33 s on 16 vCPUs (AMD EPYC).", "RPBE single point of the closed cell, in VASP, 2 runs (28 atoms): 279 to 652 s each on 32 vCPUs (AMD EPYC).", "RPBE single point of a slab, in VASP, 4 runs (28 atoms): 313 to 1,156 s each on 32 vCPUs (AMD EPYC, Intel Xeon).", "RPBE single point of a partly opened cut, in VASP, 2 runs (28 atoms): 412 to 607 s each on 32 vCPUs (AMD EPYC).", "r²SCAN+rVV10 single point of the closed cell, in VASP, 2 runs (28 atoms): 389 to 745 s each on 32 vCPUs (AMD EPYC, Intel Xeon).", "r²SCAN+rVV10 single point of a slab, in VASP, 4 runs (28 atoms): 949 to 1,497 s each on 32 vCPUs (AMD EPYC, Intel Xeon).", "r²SCAN+rVV10 single point of a partly opened cut, in VASP, 2 runs (28 atoms): 936 to 1,068 s each on 32 vCPUs (AMD EPYC, Intel Xeon).", "r²SCAN relaxation of the crystal with its guest, in VASP (28 atoms): 1,092 s on 32 vCPUs (Intel Xeon)."]}